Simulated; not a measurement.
{"material": "Ibam SiSe₂(010) on I4/m Ba₂CaWO₆(110)", "family": "junctions of semiconductors and insulators", "design": {"substrate": "Ba2CaWO6", "film": "SiSe2", "fit": 1}, "method": "One abrupt interface between two stoichiometric slabs in vacuum, at 0 K, with the film strained to the substrate. Indices are on the axes of each space group's standard setting. Each crystal was relaxed beforehand in r²SCAN+rVV10 in VASP. The learned potential PET-MAD ranked its faces and endings, and with D3 chose the arrangement, and but for magnetic metals and some other magnets set the film's thinning and inner displacements and each slab's far face, which DFT holds as they are. r²SCAN+rVV10 in our DFT code (PAW, 480 eV, dipole correction) relaxed up to 6 Å on each side of the interface, and the same atoms of each slab alone, for up to three pairs of endings. The values are those of the pair with the highest work of separation less the cost of its two cuts, which is the potential's less what the bare slabs gain in DFT. Band edges are those of the unstrained bulk crystals in HSE06, plus any spin–orbit shift from r²SCAN in VASP, lined up by the atoms' potentials in each slab's middle, and followed to the interface along any field there.", "check_against_measurements": {"summary": "The valence offsets were compared with published measurements on 103 pairs, whatever face was measured, and the conduction offsets on 40, many of them derived from measured gaps. They were 0.91 and 0.93 eV off (root mean square). Half of the valence offsets were within 0.38 eV, but 19 missed by over 1 eV, and the worst by 3.9 eV. Sorted afterwards, those with a face that is said to be made neutral by a partly filled plane, or with a warning of a field, did no better than predicting no change, and those with a gap of over 6 eV were about 1.2 eV off. The work and the dipole are unchecked. About a fifth of the library was added after this comparison: most of its magnets, ordered alloys and semimetals, every crystal of over 24 atoms, and those with Pr, Nd or a noble gas.", "properties": {"valence offset": {"bar": "missed, with a mean error in a change of 0.92 eV, against a bar of 0.35 and 1.76 for predicting no change", "least_change_taken_as_resolved": "0.95 eV"}, "conduction offset": {"bar": "missed, with a mean error in a change of 0.70 eV, against a bar of 0.35 and 1.42 for predicting no change", "least_change_taken_as_resolved": "0.95 eV"}}}, "known_limit": "Our DFT code often warns that a k-mesh, which is shifted off Γ, lacks the crystal's symmetry. For 107 bulk crystals with that warning, the HSE06 gaps were within 0.1 eV of VASP's. Its effect on the slabs is untested.", "warnings": ["Nothing tests how far the two crystals would react in time, or whether this interface could be grown. Other faces, endings or oxygen contents can give very different values."], "substrate": {"formula": "Ba2CaWO6", "space_group": "I4/m", "lattice_lengths_A": [5.925, 5.925, 8.382], "face": "(110)", "cells_in_the_ending": 1, "outer_planes_before_relaxing": "Ba₂O, O at 0.3 Å, CaWO₄ at 2.3 Å", "on_the_relaxed_bare_face": "each element's outermost atom lies at a depth of 0.0 Å for O, 0.3 Å for Ba, 2.2 Å for Ca and 2.3 Å for W", "hse06_gap_eV": 4.25, "r2scan_rvv10_gap_without_spin_orbit_coupling_eV": 3.27, "spin_orbit_coupling_included": true, "bare_ionisation_energy_eV": 5.28, "bare_electron_affinity_eV": 1.03}, "film": {"formula": "SiSe2", "space_group": "Ibam", "lattice_lengths_A": [6.008, 9.642, 5.851], "face": "(010)", "cells_in_the_ending": 1, "outer_planes_before_relaxing": "Se₂, Si₂ at 1.2 Å, Se₂ at 2.4 Å", "on_the_relaxed_bare_face": "each element's outermost atom lies at a depth of 0.0 Å for Se and 1.2 Å for Si", "note": "The lattice lengths are the unstrained crystal's, and the bare levels the strained film's.", "hse06_gap_eV": 2.66, "r2scan_rvv10_gap_without_spin_orbit_coupling_eV": 2.04, "spin_orbit_coupling_included": true, "bare_ionisation_energy_eV": 6.23, "bare_electron_affinity_eV": 3.58}, "fit": "1 cell of SiSe₂(010) on 1 of Ba₂CaWO₆(110), with [100] along [1-11], in 35.1 Å² and 74 atoms; the film is strained by +1.3% and −1.4% in the plane and +0.6% along its normal", "values": {"valence_offset_eV": -0.2, "conduction_offset_eV": -1.79, "work_of_separation_J_per_m2": 0.31, "shortest_distance_across_A": 2.84, "interface_dipole_eV": 0.76, "alignment": "staggered (type II), with the lower conduction edge in SiSe₂ and the higher valence edge in Ba₂CaWO₆"}, "standard_errors": {"work_of_separation_J_per_m2": 0.01, "valence_offset_eV": 0.06, "conduction_offset_eV": 0.06, "interface_dipole_eV": 0.6, "shortest_distance_across_A": 0.13}, "definitions": {"valence_offset_eV": "The film's valence edge less the substrate's.", "conduction_offset_eV": "The film's conduction edge less the substrate's.", "work_of_separation_J_per_m2": "The energy to part the interface into two relaxed slabs, with the film still strained.", "shortest_distance_across_A": "The shortest distance between an atom of the substrate and one of the film.", "interface_dipole_eV": "How far joining raises the film's levels against the substrate's, from where a common vacuum level puts them.", "standard_errors": "Rough allowances for tied endings, a field in a slab, charge in r²SCAN's bands or a semimetal's gap on the k-mesh. They aren't statistical, and leave out the method's own error."}, "search": ["the learned potential PET-MAD, with D3's dispersion, relaxed 32 placings of 2 pairs of endings, and has a work of separation of 0.39 J/m² for this one", "Ba₂CaWO₆ ends, before relaxing and in one cell of its face, in Ba₂O, O at 0.3 Å, CaWO₄ at 2.3 Å", "SiSe₂ ends, before relaxing and in one cell of its face, in Se₂, Si₂ at 1.2 Å, Se₂ at 2.4 Å"], "other_endings": ["in the same DFT with Ba₂CaWO₆ ending in CaWO₄, Ba₂O at 2.1 Å, O at 2.3 Å, which ranks 0.01 J/m² behind: valence offset −0.32 eV, conduction offset −1.91 eV, dipole −0.44 eV and work of separation 0.29 J/m², with a bare ionisation energy of 6.35 eV for Ba₂CaWO₆ and Se–Ca nearest across (its joined cell's furthest atom, of W, moved 0.25 Å)", "another pair of endings ties with the first, in this ranking or in the potential's alone, so its values could have come first"], "bonding": "shortest distance across 2.84 Å (Se–O, the film's atom first); contacts within 1.17 times their covalent radii and 0.7 Å of both atoms' shortest: Se–Ba 5.7 per nm² at 3.49–3.59 Å", "structure": {"cell_A": [[5.926, 0.0, 0.0], [-0.002, 5.926, 0.0], [0.0, 0.0, 53.76]], "symbols": "O Ca W O O O O Ba Ba O O Ca W O O O O Ba Ba O O Ca W O O O O Ba Ba O O Ca W O O O O Ba Ba O O Ca W O O O O Ba Ba O Se Se Si Si Se Se Se Se Si Si Se Se Se Se Si Si Se Se Se Se Si Si Se Se", "substrate_atoms": 50, "positions_from_the_learned_potential_A": [[4.61, 4.61, 7.56], [2.97, 2.97, 7.43], [5.92, 5.92, 7.82], [1.33, 4.61, 7.62], [4.61, 1.33, 7.62], [1.33, 1.33, 7.65], [5.89, 5.89, 9.62], [2.96, 0.01, 9.6], [0.01, 2.96, 9.59], [3.0, 3.0, 9.78], [1.6, 1.61, 11.68], [0.0, 0.0, 11.82], [2.96, 2.96, 11.72], [4.32, 1.6, 11.74], [1.61, 4.32, 11.74], [4.32, 4.32, 11.8], [2.92, 2.92, 13.66], [-0.0, 2.96, 13.84], [2.96, 5.93, 13.84], [0.04, 0.04, 14.01], [4.57, 4.57, 15.88], [2.96, 2.96, 15.93], [-0.0, 5.93, 15.93], [1.36, 4.57, 15.93], [4.57, 1.36, 15.93], [1.36, 1.36, 15.99], [5.89, 5.89, 17.85], [2.96, 5.93, 18.03], [-0.0, 2.96, 18.03], [3.0, 3.0, 18.2], [1.6, 1.6, 20.07], [-0.0, 5.93, 20.12], [2.96, 2.96, 20.12], [4.32, 1.6, 20.12], [1.6, 4.32, 20.12], [4.32, 4.32, 20.18], [2.9, 2.92, 22.04], [-0.0, 2.98, 22.21], [2.95, 0.02, 22.2], [0.16, 0.0, 22.39], [4.42, 4.72, 24.14], [2.97, 2.91, 24.38], [0.0, 5.9, 24.32], [1.17, 4.36, 24.41], [4.77, 1.52, 24.2], [1.55, 1.12, 24.43], [5.74, 0.01, 26.21], [3.0, 5.69, 26.34], [5.83, 2.87, 26.33], [3.36, 3.22, 26.59], [5.71, 1.94, 46.33], [3.24, 4.9, 46.33], [4.48, 3.42, 45.11], [4.48, 0.46, 45.11], [3.22, 1.94, 43.9], [5.74, 4.9, 43.9], [2.78, 4.93, 41.39], [0.26, 1.94, 41.39], [1.52, 0.47, 40.18], [1.52, 3.43, 40.2], [0.25, 4.9, 38.99], [2.78, 1.96, 38.98], [5.74, 1.96, 36.54], [3.22, 4.9, 36.54], [4.48, 3.43, 35.33], [4.48, 0.47, 35.35], [3.22, 1.94, 34.14], [5.74, 4.92, 34.14], [2.79, 4.86, 31.63], [0.23, 1.9, 31.73], [1.5, 0.45, 30.49], [1.44, 3.39, 30.5], [0.18, 4.89, 29.32], [2.58, 1.95, 29.1]], "relaxed_positions_A": [[4.61, 4.61, 7.56], [2.97, 2.97, 7.43], [5.92, 5.92, 7.82], [1.33, 4.61, 7.62], [4.61, 1.33, 7.62], [1.33, 1.33, 7.65], [5.89, 5.89, 9.62], [2.96, 0.01, 9.6], [0.01, 2.96, 9.59], [3.0, 3.0, 9.78], [1.6, 1.61, 11.68], [0.0, 0.0, 11.82], [2.96, 2.96, 11.72], [4.32, 1.6, 11.74], [1.61, 4.32, 11.74], [4.32, 4.32, 11.8], [2.92, 2.92, 13.66], [-0.0, 2.96, 13.84], [2.96, 5.93, 13.84], [0.04, 0.04, 14.01], [4.57, 4.57, 15.88], [2.96, 2.96, 15.93], [-0.0, 5.93, 15.93], [1.36, 4.57, 15.93], [4.57, 1.36, 15.93], [1.36, 1.36, 15.99], [5.89, 5.89, 17.85], [2.96, 5.93, 18.03], [-0.0, 2.96, 18.03], [3.0, 3.0, 18.2], [1.6, 1.6, 20.07], [-0.0, 5.93, 20.12], [2.96, 2.96, 20.12], [4.32, 1.6, 20.12], [1.6, 4.32, 20.12], [4.32, 4.32, 20.18], [2.91, 2.92, 22.04], [-0.0, 2.97, 22.18], [2.95, 0.01, 22.18], [0.13, 0.02, 22.39], [4.43, 4.7, 24.17], [2.96, 2.92, 24.37], [-0.0, 5.91, 24.32], [1.2, 4.4, 24.39], [4.74, 1.5, 24.23], [1.52, 1.17, 24.42], [5.76, 0.01, 26.22], [2.99, 5.72, 26.28], [5.83, 2.91, 26.29], [3.3, 3.23, 26.61], [5.74, 1.87, 46.26], [3.26, 4.84, 46.26], [4.5, 3.35, 45.04], [4.5, 0.39, 45.04], [3.25, 1.87, 43.83], [5.76, 4.84, 43.83], [2.8, 4.86, 41.32], [0.28, 1.87, 41.32], [1.54, 0.4, 40.11], [1.54, 3.36, 40.13], [0.28, 4.84, 38.92], [2.81, 1.9, 38.91], [5.76, 1.9, 36.47], [3.25, 4.84, 36.47], [4.5, 3.37, 35.26], [4.51, 0.4, 35.28], [3.24, 1.87, 34.07], [5.77, 4.86, 34.07], [2.83, 4.82, 31.58], [0.27, 1.89, 31.68], [1.54, 0.43, 30.44], [1.49, 3.37, 30.43], [0.21, 4.87, 29.28], [2.6, 1.91, 29.03]], "largest_force_eV_per_A": 0.031}, "run_times": ["structure search with the learned potential PET-MAD and D3 (74 atoms): 247 s on 16 vCPUs (Intel Xeon).", "r²SCAN+rVV10 potentials and edges of a bulk crystal in our DFT code, 2 runs (6 to 10 atoms): 6 to 16 s each on 16 vCPUs (AMD EPYC, Intel Xeon).", "HSE06 band edges of a bulk crystal in our DFT code, 2 runs (6 to 10 atoms): 11 s each on 16 vCPUs (AMD EPYC).", "r²SCAN+rVV10 relaxation of a slab in our DFT code, 5 runs (24 to 74 atoms): 32 to 859 s each on 16 vCPUs (Intel Xeon).", "r²SCAN+rVV10 single point of a slab in our DFT code, 5 runs (24 to 74 atoms): 22 to 127 s each on 16 vCPUs (AMD EPYC, Intel Xeon)."]}